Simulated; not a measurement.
{"material": "perovskite BaTiO₃ with 1 K for Ba and 1 Nb for Ti in 8 formula units, with its cations in a quasi-random order, stress-free", "wanted": "its energy against competing phases", "series": ["perovskite ATiO₃ with 1 K for A and 1 Nb for Ti in 8 formula units, with its cations in a quasi-random order, stress-free: A changes", "perovskite BaTiO₃ with 1 K for Ba and 1 M for Ti in 8 formula units, with its cations in a quasi-random order, stress-free: M changes", "perovskite BaTiO₃ with 1 K for Ba in 8 formula units, made neutral, with its cations in a quasi-random order, stress-free: what makes it neutral changes", "perovskite BaTiO₃ with n times 1 K for Ba and 1 Nb for Ti, with its cations in a quasi-random order, stress-free: the share changes", "perovskite BaTiO₃ with 1 M for Ba and 1 Nb for Ti in 8 formula units, with its cations in a quasi-random order, stress-free: M changes"], "method": "Plane-wave PAW DFT in VASP 6.6.1 (a patched build, r10), at 0 K and without spin, in a neutral periodic cell, Ba₇KTi₇NbO₂₄. It has a cutoff of 600 eV, mostly the GW potentials, a correction for Pulay stress, and 8 k-points, moved a quarter of a step off Γ. Its cations' order is the one in that cell whose pair correlations are nearest to a random alloy's. The learned potential PET-MAD searched for distortions from 34 shaken starts, and PBEsol relaxed its lowest 3 minima and went on from the lowest. Each functional relaxed the atoms and the lattice itself, and went on downhill wherever a vibration at Γ was unstable, alone or with a strain, whose stiffness was taken from the learned potential. So only distortions with this cell's period were tried. Each other phase has its own search and relaxations, in a cell and on a k-mesh of its own. HSE06's energies are for the r²SCAN+rVV10 structures, as PBEsol's on a fine k-mesh plus the hybrid's change from it on a coarse one.", "definitions": "A formula unit is that of the undoped host, BaTiO₃, with its share of any added or missing atoms. Energies have no zero-point or thermal part, and no surfaces. A cell's framework is the bonds of the cations on Ti's sites, up to 1.3 times each one's mean length. The cell counts as its phase while it keeps most of the ideal framework's bonds, gains few others, and keeps roughly its shape, so it may be tilted, distorted, or rebuilt around a dopant. Coordinations are Hoppe's effective ones. Other compounds of these elements, which weren't tried, may lie lower.", "known_errors": ["These energies have no check against measurements for such oxides.", "In four cases, finer k-meshes moved these energies by up to 1.5 meV per formula unit (6% of that difference), and HSE06's by up to 4 meV (1% of that one).", "A doped cell is one arrangement, and not an average over them. So the arrangement, and the cell's shape, can decide the sign of a change, and of a trend with the share.", "The learned potential slightly favours polar forms. Of the first 135 cells that were searched again from another seed, two ended lower, by 1 and 4 meV per formula unit. "], "a_formula_unit_could_split_into": {"perovskite BaTiO₃": 0.875, "perovskite KNbO₃": 0.125}, "its energy over the compounds into which it could split, in meV per formula unit": {"r²SCAN+rVV10": 23.0, "PBEsol": 18.7, "LDA": 22.0, "HSE06": 21.1, "methods_agree_on_the_sign": "yes"}, "each_phase_in_r²SCAN+rVV10": {"perovskite": {"space_group": "Cm", "a_b_c_A": [4.01, 4.006, 4.006], "volume_per_formula_unit_A3": 64.36, "mean_bond_A_and_coordination": {"Ba": [2.828, 11.9], "K": [2.846, 11.9], "Ti": [1.948, 5.1], "Nb": [1.992, 5.9]}, "framework's_bonds": {"ideal": 48, "lost": 0, "new": 0}, "largest_shift_from_an_ideal_site_A": 0.23, "HSE06_gap_eV": 3.59}, "perovskite BaTiO₃": {"space_group": "R3m", "a_b_c_A": [4.005, 4.005, 4.007], "volume_per_formula_unit_A3": 64.27, "mean_bond_A_and_coordination": {"Ba": [2.829, 11.9], "Ti": [1.952, 5.1]}, "framework's_bonds": {"ideal": 24, "lost": 0, "new": 0}, "largest_shift_from_an_ideal_site_A": 0.19, "HSE06_gap_eV": 3.87}, "perovskite KNbO₃": {"space_group": "R3m", "a_b_c_A": [4.007, 4.007, 4.006], "volume_per_formula_unit_A3": 64.34, "mean_bond_A_and_coordination": {"K": [2.828, 11.8], "Nb": [1.969, 5.4]}, "framework's_bonds": {"ideal": 24, "lost": 0, "new": 0}, "largest_shift_from_an_ideal_site_A": 0.18, "HSE06_gap_eV": 3.57}}, "run_times": ["a search with the learned potential PET-MAD, 3 runs (20 to 40 atoms): 81 to 199 s each on 16 vCPUs (AMD EPYC).", "PBEsol relaxation in VASP, 4 runs (40 atoms): 359 to 602 s each on 32 vCPUs (AMD EPYC, Intel Xeon).", "PBEsol forces on displaced atoms in VASP, 8 runs (40 atoms): 1,172 to 1,994 s each on 32 vCPUs (AMD EPYC, Intel Xeon).", "r²SCAN+rVV10 relaxation in VASP, 2 runs (40 atoms): 1,627 to 2,137 s each on 32 vCPUs (AMD EPYC).", "PBEsol permittivity and Born charges by perturbation theory in VASP, 2 runs (40 atoms): 2,249 to 3,505 s each on 32 vCPUs (Intel Xeon).", "r²SCAN+rVV10 forces on displaced atoms in VASP, 5 runs (40 atoms): 1,034 to 2,025 s each on 32 vCPUs (AMD EPYC, Intel Xeon).", "r²SCAN+rVV10 relaxation under constant forces in VASP, 3 runs (40 atoms): 1,226 to 2,188 s each on 32 vCPUs (Intel Xeon).", "r²SCAN+rVV10 levels on a fine mesh in VASP (40 atoms): 1,025 s on 32 vCPUs (Intel Xeon).", "PBEsol relaxation under constant forces in VASP, 3 runs (40 atoms): 341 to 1,265 s each on 32 vCPUs (AMD EPYC, Intel Xeon).", "PBEsol levels on a fine mesh in VASP, 2 runs (40 atoms): 622 to 681 s each on 32 vCPUs (AMD EPYC).", "LDA relaxation in VASP (40 atoms): 340 s on 32 vCPUs (Intel Xeon).", "LDA forces on displaced atoms in VASP, 4 runs (40 atoms): 224 to 1,870 s each on 32 vCPUs (AMD EPYC, Intel Xeon).", "LDA permittivity and Born charges by perturbation theory in VASP (40 atoms): 1,872 s on 32 vCPUs (AMD EPYC).", "LDA relaxation under constant forces in VASP, 3 runs (40 atoms): 614 to 1,252 s each on 32 vCPUs (AMD EPYC, Intel Xeon).", "LDA levels on a fine mesh in VASP (40 atoms): 541 s on 32 vCPUs (Intel Xeon).", "HSE06 single point in VASP, 3 runs (20 to 40 atoms): 338 to 1,419 s each on 32 vCPUs (AMD EPYC, Intel Xeon).", "dielectric-dependent hybrid single point in VASP (40 atoms): 2,344 s on 32 vCPUs (AMD EPYC).", "PBEsol relaxation in VASP, 10 runs (20 atoms): 113 to 534 s each on 16 vCPUs (AMD EPYC, Intel Xeon).", "PBEsol forces on displaced atoms in VASP, 4 runs (20 atoms): 677 to 854 s each on 16 vCPUs (AMD EPYC).", "r²SCAN+rVV10 relaxation in VASP, 3 runs (20 atoms): 628 to 1,376 s each on 16 vCPUs (AMD EPYC, Intel Xeon).", "PBEsol permittivity and Born charges by perturbation theory in VASP, 3 runs (20 atoms): 588 to 1,120 s each on 16 vCPUs (AMD EPYC, Intel Xeon).", "r²SCAN+rVV10 forces on displaced atoms in VASP, 4 runs (20 atoms): 716 to 906 s each on 16 vCPUs (AMD EPYC).", "LDA relaxation in VASP, 4 runs (20 atoms): 174 to 500 s each on 16 vCPUs (AMD EPYC, Intel Xeon).", "LDA forces on displaced atoms in VASP, 2 runs (20 atoms): 547 to 559 s each on 16 vCPUs (AMD EPYC).", "PBEsol levels on a fine mesh in VASP, 2 runs (20 atoms): 246 to 291 s each on 16 vCPUs (AMD EPYC).", "r²SCAN+rVV10 relaxation under constant forces in VASP, 2 runs (20 atoms): 735 to 1,046 s each on 16 vCPUs (AMD EPYC).", "PBEsol relaxation under constant forces in VASP, 2 runs (20 atoms): 197 to 232 s each on 16 vCPUs (AMD EPYC).", "LDA permittivity and Born charges by perturbation theory in VASP (20 atoms): 540 s on 16 vCPUs (AMD EPYC).", "LDA relaxation under constant forces in VASP, 2 runs (20 atoms): 206 to 483 s each on 16 vCPUs (AMD EPYC)."]}